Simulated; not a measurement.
{"material": "Pca2₁ ZrO₂(100) on I-42d CuBS₂(101)", "family": "junctions of semiconductors and insulators", "design": {"substrate": "CuBS2", "film": "ZrO2 Pca2_1", "fit": 1}, "method": "One abrupt interface between two stoichiometric slabs in vacuum, at 0 K, with the film strained to the substrate. Indices are on the axes of each space group's standard setting. Each crystal was relaxed beforehand in r²SCAN+rVV10 in VASP. The learned potential PET-MAD ranked its faces and endings, and with D3 chose the arrangement, and but for magnetic metals and some other magnets set the film's thinning and inner displacements and each slab's far face, which DFT holds as they are. r²SCAN+rVV10 in our DFT code (PAW, 480 eV, dipole correction) relaxed up to 6 Å on each side of the interface, and the same atoms of each slab alone, for up to three pairs of endings. The values are those of the pair with the highest work of separation less the cost of its two cuts, which is the potential's less what the bare slabs gain in DFT. Band edges are those of the unstrained bulk crystals in HSE06, plus any spin–orbit shift from r²SCAN in VASP, lined up by the atoms' potentials in each slab's middle, and followed to the interface along any field there.", "check_against_measurements": {"summary": "The valence offsets were compared with published measurements on 103 pairs, whatever face was measured, and the conduction offsets on 40, many of them derived from measured gaps. They were 0.91 and 0.93 eV off (root mean square). Half of the valence offsets were within 0.38 eV, but 19 missed by over 1 eV, and the worst by 3.9 eV. Sorted afterwards, those with a face that is said to be made neutral by a partly filled plane, or with a warning of a field, did no better than predicting no change, and those with a gap of over 6 eV were about 1.2 eV off. The work and the dipole are unchecked. About a fifth of the library was added after this comparison: most of its magnets, ordered alloys and semimetals, every crystal of over 24 atoms, and those with Pr, Nd or a noble gas.", "properties": {"valence offset": {"bar": "missed, with a mean error in a change of 0.92 eV, against a bar of 0.35 and 1.76 for predicting no change", "least_change_taken_as_resolved": "0.95 eV"}, "conduction offset": {"bar": "missed, with a mean error in a change of 0.70 eV, against a bar of 0.35 and 1.42 for predicting no change", "least_change_taken_as_resolved": "0.95 eV"}}}, "known_limit": "Our DFT code often warns that a k-mesh, which is shifted off Γ, lacks the crystal's symmetry. For 107 bulk crystals with that warning, the HSE06 gaps were within 0.1 eV of VASP's. Its effect on the slabs is untested.", "warnings": ["Nothing tests how far the two crystals would react in time, or whether this interface could be grown. Other faces, endings or oxygen contents can give very different values."], "caution": "Some of these results are doubtful; see the notes after them.", "substrate": {"formula": "CuBS2", "space_group": "I-42d", "lattice_lengths_A": [4.974, 4.974, 9.012], "face": "(101)", "cells_in_the_ending": 1, "outer_planes_before_relaxing": "Cu, S at 0.5 Å, Cu at 1.1 Å, S at 1.9 Å", "on_the_relaxed_bare_face": "each element's outermost atom lies at a depth of 0.0 Å for S, 0.1 Å for Cu and 1.8 Å for B", "hse06_gap_eV": 2.74, "r2scan_rvv10_gap_without_spin_orbit_coupling_eV": 1.91, "spin_orbit_coupling_included": true, "bare_ionisation_energy_eV": 5.6, "bare_electron_affinity_eV": 2.87}, "film": {"formula": "ZrO2", "space_group": "Pca2_1", "lattice_lengths_A": [5.272, 5.064, 5.085], "face": "(100)", "cells_in_the_ending": 1, "outer_planes_before_relaxing": "O, O at 0.5 Å, Zr at 1.1 Å, Zr at 1.4 Å (the cut goes through a plane of O₂, and leaves it partly filled, with O)", "on_the_relaxed_bare_face": "each element's outermost atom lies at a depth of 0.0 Å for O and 0.9 Å for Zr", "note": "The lattice lengths are the unstrained crystal's, and the bare levels the strained film's.", "hse06_gap_eV": 5.5, "r2scan_rvv10_gap_without_spin_orbit_coupling_eV": 4.39, "spin_orbit_coupling_included": true, "bare_ionisation_energy_eV": 8.55, "bare_electron_affinity_eV": 3.04}, "fit": "2 cells of ZrO₂(100) on 2 of CuBS₂(101), with [010] along [010], in 51.2 Å² and 164 atoms; the film is strained by +1.2% and −1.8% in the plane and +0.6% along its normal", "values": {"valence_offset_eV": -3.12, "conduction_offset_eV": -0.35, "work_of_separation_J_per_m2": 0.85, "shortest_distance_across_A": 1.89, "interface_dipole_eV": -0.18, "alignment": "staggered (type II), with the lower conduction edge in ZrO₂ and the higher valence edge in CuBS₂"}, "standard_errors": {}, "definitions": {"valence_offset_eV": "The film's valence edge less the substrate's.", "conduction_offset_eV": "The film's conduction edge less the substrate's.", "work_of_separation_J_per_m2": "The energy to part the interface into two relaxed slabs, with the film still strained.", "shortest_distance_across_A": "The shortest distance between an atom of the substrate and one of the film.", "interface_dipole_eV": "How far joining raises the film's levels against the substrate's, from where a common vacuum level puts them."}, "search": ["the learned potential PET-MAD, with D3's dispersion, relaxed 64 placings of 2 pairs of endings, and has a work of separation of 0.93 J/m² for this one", "CuBS₂ ends, before relaxing and in one cell of its face, in Cu, S at 0.5 Å, Cu at 1.1 Å, S at 1.9 Å", "ZrO₂ ends, before relaxing and in one cell of its face, in O, O at 0.5 Å, Zr at 1.1 Å, Zr at 1.4 Å (the cut goes through a plane of O₂, and leaves it partly filled, with O)"], "other_endings": ["in the same DFT with CuBS₂ ending in S, B at 0.3 Å, S at 0.9 Å, B at 1.4 Å, which ranks 0.28 J/m² behind: valence offset −3.30 eV, conduction offset −0.54 eV, dipole −1.14 eV and work of separation 0.57 J/m², with a bare ionisation energy of 6.38 eV for CuBS₂ and O–B nearest across (its joined cell's furthest atom, of B, moved 0.77 Å)"], "bonding": "shortest distance across 1.89 Å (O–Cu, the film's atom first); contacts within 1.17 times their covalent radii and 0.7 Å of both atoms' shortest: O–Cu 7.8 per nm² at 1.89–2.16 Å, Zr–S 2.0 per nm² at 2.70 Å", "structure": {"cell_A": [[4.974, 0.0, 0.0], [0.0, 10.294, 0.0], [0.0, 0.0, 53.76]], "symbols": "S B S B S Cu S Cu S B S B S Cu S Cu S B S B S Cu S Cu S B S B S Cu S Cu S B S B S Cu S Cu S B S B S Cu S Cu S B S B S Cu S Cu S B S B S Cu S Cu S B S B S Cu S Cu S B S B S Cu S Cu O O Zr Zr O O O O Zr Zr O O O O Zr Zr O O O O Zr Zr O O O O Zr Zr O O O O Zr Zr O O O O Zr Zr O O O O Zr Zr O O O O Zr Zr O O O O Zr Zr O O O O Zr Zr O O O O Zr Zr O O O O Zr Zr O O O O Zr Zr O O", "substrate_atoms": 80, "positions_from_the_learned_potential_A": [[1.21, 3.15, 6.83], [0.27, 4.5, 7.65], [3.47, 1.06, 7.46], [2.46, 2.56, 8.14], [3.65, 4.15, 8.48], [4.91, 0.73, 9.21], [1.52, 2.24, 9.8], [0.01, 3.86, 10.29], [3.73, 0.42, 11.1], [2.48, 1.87, 11.42], [3.47, 3.47, 11.96], [2.49, 5.06, 12.5], [1.24, 1.37, 12.82], [0.0, 3.08, 13.59], [1.51, 4.67, 14.14], [2.49, 1.11, 14.68], [3.73, 2.82, 15.46], [2.49, 4.28, 15.77], [0.98, 0.72, 16.31], [0.0, 2.31, 16.86], [1.24, 3.77, 17.17], [2.49, 0.34, 17.95], [3.99, 1.93, 18.49], [2.49, 3.51, 19.04], [1.24, 0.08, 19.81], [0.0, 1.54, 20.12], [0.98, 3.13, 20.67], [0.0, 4.72, 21.21], [3.73, 1.03, 21.53], [2.49, 2.74, 22.3], [4.0, 4.36, 22.85], [4.96, 0.72, 23.38], [1.21, 2.47, 24.1], [0.01, 3.96, 24.48], [3.46, 0.34, 25.01], [2.48, 1.95, 25.46], [3.66, 3.45, 25.79], [0.22, 0.19, 26.37], [1.68, 1.67, 27.13], [4.76, 2.76, 27.46], [3.7, 8.29, 6.83], [2.76, 9.65, 7.65], [0.98, 6.21, 7.46], [4.95, 7.71, 8.14], [1.17, 9.3, 8.48], [2.42, 5.88, 9.21], [4.0, 7.39, 9.8], [2.49, 9.0, 10.29], [1.24, 5.57, 11.1], [4.97, 7.02, 11.42], [0.98, 8.61, 11.96], [0.0, 10.2, 12.5], [3.73, 6.52, 12.82], [2.49, 8.23, 13.59], [3.99, 9.82, 14.14], [0.0, 6.26, 14.68], [1.24, 7.97, 15.46], [0.0, 9.43, 15.77], [3.47, 5.87, 16.31], [2.49, 7.46, 16.86], [3.73, 8.92, 17.17], [0.0, 5.49, 17.95], [1.51, 7.07, 18.49], [0.0, 8.66, 19.04], [3.73, 5.23, 19.81], [2.49, 6.69, 20.12], [3.47, 8.28, 20.67], [2.49, 9.86, 21.21], [1.24, 6.18, 21.53], [0.0, 7.89, 22.3], [1.52, 9.46, 22.84], [2.41, 5.89, 23.44], [3.71, 7.6, 24.15], [2.48, 9.04, 24.49], [0.97, 5.5, 25.16], [4.87, 7.12, 25.63], [1.22, 8.56, 25.89], [2.51, 5.16, 26.81], [4.04, 6.72, 27.27], [2.46, 8.19, 27.8], [2.88, 7.48, 46.93], [0.35, 10.2, 46.74], [4.05, 8.78, 45.98], [1.64, 1.12, 45.8], [0.57, 7.85, 45.11], [2.95, 10.08, 44.85], [2.96, 7.51, 44.32], [0.6, 0.21, 43.98], [1.67, 8.8, 43.37], [4.02, 1.1, 43.06], [0.04, 8.02, 42.48], [2.67, 10.09, 42.06], [2.66, 7.51, 41.73], [0.01, 0.36, 41.26], [4.01, 8.79, 40.73], [1.7, 1.07, 40.39], [0.71, 8.08, 39.86], [3.05, 10.08, 39.33], [3.05, 7.5, 39.14], [0.72, 0.36, 38.61], [1.7, 8.79, 38.08], [4.01, 1.07, 37.74], [0.01, 8.08, 37.2], [2.65, 10.08, 36.68], [2.65, 7.51, 36.49], [0.01, 0.36, 35.96], [4.01, 8.79, 35.43], [1.7, 1.07, 35.09], [0.71, 8.08, 34.55], [3.05, 10.09, 34.04], [3.05, 7.51, 33.77], [0.71, 0.34, 33.29], [1.72, 8.82, 32.76], [4.03, 1.09, 32.43], [0.2, 7.88, 31.85], [2.81, 10.05, 31.43], [2.83, 7.46, 31.05], [0.23, 0.13, 30.69], [4.19, 8.76, 30.08], [1.76, 0.93, 29.74], [0.86, 7.99, 29.17], [3.01, 9.88, 28.85], [2.88, 2.33, 46.93], [0.35, 5.06, 46.74], [4.05, 3.64, 45.98], [1.64, 6.27, 45.8], [0.57, 2.7, 45.11], [2.95, 4.93, 44.85], [2.96, 2.37, 44.32], [0.6, 5.35, 43.98], [1.67, 3.65, 43.37], [4.02, 6.25, 43.06], [0.04, 2.88, 42.48], [2.67, 4.94, 42.06], [2.66, 2.37, 41.73], [0.01, 5.51, 41.26], [4.01, 3.65, 40.73], [1.7, 6.22, 40.39], [0.71, 2.93, 39.86], [3.05, 4.93, 39.33], [3.05, 2.36, 39.14], [0.72, 5.5, 38.61], [1.7, 3.64, 38.08], [4.01, 6.22, 37.74], [0.01, 2.93, 37.2], [2.65, 4.93, 36.68], [2.65, 2.36, 36.49], [0.01, 5.51, 35.96], [4.01, 3.65, 35.43], [1.7, 6.22, 35.09], [0.71, 2.93, 34.55], [3.03, 4.93, 34.05], [3.02, 2.35, 33.76], [0.68, 5.44, 33.31], [1.64, 3.64, 32.78], [4.0, 6.2, 32.47], [4.94, 2.93, 31.89], [2.62, 4.94, 31.48], [2.6, 2.32, 30.97], [4.93, 5.44, 30.56], [3.89, 3.73, 30.09], [1.64, 6.24, 29.89], [0.14, 2.41, 29.28], [2.5, 4.73, 28.88]], "relaxed_positions_A": [[1.21, 3.15, 6.83], [0.27, 4.5, 7.65], [3.47, 1.06, 7.46], [2.46, 2.56, 8.14], [3.65, 4.15, 8.48], [4.91, 0.73, 9.21], [1.52, 2.24, 9.8], [0.01, 3.86, 10.29], [3.73, 0.42, 11.1], [2.48, 1.87, 11.42], [3.47, 3.47, 11.96], [2.49, 5.06, 12.5], [1.24, 1.37, 12.82], [0.0, 3.08, 13.59], [1.51, 4.67, 14.14], [2.49, 1.11, 14.68], [3.73, 2.82, 15.46], [2.49, 4.28, 15.77], [0.98, 0.72, 16.31], [0.0, 2.31, 16.86], [1.24, 3.77, 17.17], [2.49, 0.34, 17.95], [3.99, 1.93, 18.49], [2.49, 3.51, 19.04], [1.24, 0.08, 19.81], [0.0, 1.54, 20.12], [0.98, 3.13, 20.67], [0.0, 4.72, 21.21], [3.73, 1.03, 21.53], [2.49, 2.74, 22.3], [3.99, 4.35, 22.85], [4.96, 0.74, 23.39], [1.21, 2.48, 24.11], [-0.0, 3.95, 24.48], [3.46, 0.34, 25.0], [2.47, 1.95, 25.47], [3.65, 3.45, 25.83], [0.17, 0.15, 26.39], [1.65, 1.63, 27.13], [4.78, 2.77, 27.5], [3.7, 8.29, 6.83], [2.76, 9.65, 7.65], [0.98, 6.21, 7.46], [4.95, 7.71, 8.14], [1.17, 9.3, 8.48], [2.42, 5.88, 9.21], [4.0, 7.39, 9.8], [2.49, 9.0, 10.29], [1.24, 5.57, 11.1], [4.97, 7.02, 11.42], [0.98, 8.61, 11.96], [0.0, 10.2, 12.5], [3.73, 6.52, 12.82], [2.49, 8.23, 13.59], [3.99, 9.82, 14.14], [0.0, 6.26, 14.68], [1.24, 7.97, 15.46], [0.0, 9.43, 15.77], [3.47, 5.87, 16.31], [2.49, 7.46, 16.86], [3.73, 8.92, 17.17], [0.0, 5.49, 17.95], [1.51, 7.07, 18.49], [0.0, 8.66, 19.04], [3.73, 5.23, 19.81], [2.49, 6.69, 20.12], [3.47, 8.28, 20.67], [2.49, 9.86, 21.21], [1.24, 6.18, 21.53], [0.0, 7.89, 22.3], [1.5, 9.47, 22.84], [2.41, 5.89, 23.44], [3.71, 7.6, 24.14], [2.48, 9.04, 24.48], [0.96, 5.5, 25.14], [4.86, 7.11, 25.61], [1.23, 8.55, 25.89], [2.42, 5.16, 26.82], [4.04, 6.71, 27.27], [2.4, 8.09, 27.79], [2.9, 7.44, 46.92], [0.38, 10.17, 46.73], [4.07, 8.75, 45.97], [1.67, 1.09, 45.8], [0.59, 7.81, 45.1], [2.98, 10.05, 44.84], [2.98, 7.48, 44.31], [0.62, 0.17, 43.97], [1.69, 8.77, 43.36], [4.04, 1.07, 43.06], [0.06, 7.99, 42.47], [2.69, 10.05, 42.05], [2.69, 7.48, 41.72], [0.04, 0.33, 41.25], [4.03, 8.76, 40.72], [1.72, 1.04, 40.38], [0.74, 8.04, 39.85], [3.07, 10.04, 39.32], [3.07, 7.47, 39.13], [0.74, 0.32, 38.6], [1.72, 8.76, 38.07], [4.03, 1.04, 37.73], [0.04, 8.05, 37.2], [2.67, 10.05, 36.67], [2.67, 7.47, 36.48], [0.04, 0.33, 35.95], [4.03, 8.76, 35.42], [1.72, 1.04, 35.08], [0.74, 8.04, 34.54], [3.08, 10.06, 34.05], [3.07, 7.48, 33.78], [0.74, 0.31, 33.3], [1.76, 8.79, 32.74], [4.08, 1.08, 32.41], [0.21, 7.87, 31.86], [2.83, 10.04, 31.44], [2.83, 7.46, 31.07], [0.26, 0.13, 30.69], [4.19, 8.75, 30.06], [1.78, 0.91, 29.72], [0.88, 8.01, 29.18], [3.03, 9.87, 28.85], [2.9, 2.3, 46.92], [0.38, 5.02, 46.73], [4.07, 3.6, 45.97], [1.67, 6.24, 45.8], [0.59, 2.67, 45.1], [2.98, 4.9, 44.84], [2.98, 2.33, 44.31], [0.62, 5.32, 43.97], [1.69, 3.62, 43.36], [4.04, 6.21, 43.06], [0.06, 2.84, 42.47], [2.69, 4.9, 42.05], [2.69, 2.33, 41.72], [0.04, 5.48, 41.25], [4.03, 3.61, 40.72], [1.72, 6.19, 40.38], [0.74, 2.9, 39.85], [3.07, 4.9, 39.32], [3.07, 2.32, 39.13], [0.74, 5.47, 38.6], [1.72, 3.61, 38.07], [4.03, 6.19, 37.73], [0.04, 2.9, 37.2], [2.67, 4.9, 36.67], [2.67, 2.33, 36.48], [0.04, 5.48, 35.95], [4.03, 3.61, 35.42], [1.72, 6.19, 35.08], [0.74, 2.9, 34.54], [3.06, 4.9, 34.06], [3.05, 2.31, 33.77], [0.71, 5.42, 33.32], [1.67, 3.61, 32.76], [4.03, 6.17, 32.45], [4.96, 2.93, 31.9], [2.64, 4.92, 31.48], [2.63, 2.3, 30.97], [4.94, 5.44, 30.56], [3.9, 3.73, 30.05], [1.65, 6.23, 29.88], [0.18, 2.41, 29.31], [2.49, 4.72, 28.88]], "largest_force_eV_per_A": 0.062}, "notes_on_the_results": {"warnings": ["ZrO₂'s bare levels, and so the dipole, are those of its partly filled plane, and may be far from a real surface's. So may the line-up, where the crystals hardly bond."]}, "run_times": ["structure search with the learned potential PET-MAD and D3 (164 atoms): 556 s on 16 vCPUs (AMD EPYC).", "r²SCAN+rVV10 potentials and edges of a bulk crystal in our DFT code, 2 runs (8 to 12 atoms): 5 to 8 s each on 16 vCPUs (AMD EPYC, Intel Xeon).", "HSE06 band edges of a bulk crystal in our DFT code, 2 runs (8 to 12 atoms): 8 to 9 s each on 16 vCPUs (AMD EPYC).", "r²SCAN+rVV10 relaxation of a slab in our DFT code, 5 runs (80 to 164 atoms): 68 to 980 s each on 16 vCPUs (AMD EPYC).", "r²SCAN+rVV10 single point of a slab in our DFT code, 5 runs (80 to 164 atoms): 29 to 225 s each on 16 vCPUs (AMD EPYC, Intel Xeon)."]}